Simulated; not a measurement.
{"formula": "YSb3O9", "space_group": "P2_1/m", "property": "effective masses", "method": {"name": "r²SCAN without spin–orbit coupling or phonons, as the bare bands' conductivity masses, averaged over each edge's carriers at 300 K", "program": "The DFT code and BoltzTraP2 26.3.1", "known_error": "We have no test on bands as narrow as its holes', whose masses depend strongly on the functional, and whose real carriers often hop as small polarons, while in our tests the electrons' masses of 12 semiconductors were 8% off HSE06's."}, "notes": ["A carrier's mass is the harmonic mean over directions.", "The distance to the next band is the least at one k-point, among the states within 0.1 eV of the edge.", "Values are capped at 50 mₑ. A heavier mass is only rough, and the interpolation's noise can make it far too light.", "Coordinates of k are in the reciprocal axes of the conventional cell.", "The remaining notes are on the crystal's structure and ground state.", "The gap in r²SCAN is typically 20 to 30% too narrow, by our tests."], "caution": "The crystal's structure or ground state is in some doubt; see the notes after the results.", "values": {"electron_mass_mₑ": 0.42, "electron_masses_by_direction_mₑ": {"normal to the ab plane": 0.38, "along a": 0.44, "along b": 0.45}, "electron_density_of_states_mass_mₑ": 0.41, "effective_density_of_conduction_states_at_300_K_per_cm3": 6.6e+18, "conduction_bottom_at": "Γ", "distance_to_the_next_conduction_band_eV": 1.58, "hole_mass_mₑ": 14, "hole_masses_by_direction_mₑ": {"along b": 5.0, "at 17° from the normal to the bc plane": "over 50", "at 17° from c": "over 50"}, "hole_density_of_states_mass_mₑ": 24, "effective_density_of_valence_states_at_300_K_per_cm3": 3e+21, "valence_top_at": "near k = (0.22, 0.27, −0.36)", "distance_to_the_next_valence_band_eV": 0.0}, "structure": {"cell": {"a": 5.32, "b": 7.409, "c": 8.081, "beta": 93.74}, "sites": [["Y", "2e", 0.0338, 0.25, 0.4347], ["Sb", "2a", 0, 0, 0], ["Sb", "4f", 0.4701, 0.0052, 0.6981], ["O", "2e", 0.1157, 0.25, 0.9844], ["O", "2e", 0.3375, 0.25, 0.6557], ["O", "2e", 0.4099, 0.25, 0.3097], ["O", "4f", 0.1444, 0.5615, 0.7797], ["O", "4f", 0.2632, 0.5408, 0.4719], ["O", "4f", 0.3227, 0.5661, 0.1135]], "relaxed_in": "r²SCAN", "starting_structure": "a guess, made by putting other elements into another crystal's structure, and relaxing or resizing it with learned potentials"}, "ground_state": {"method": "r²SCAN", "program": "dft", "energy_above_hull_meV_per_atom": 0, "magnetic_order": "none"}, "notes_on_the_results": {"notes": ["Holes, whose edge lies at a point near k = (0.22, 0.27, −0.36): 5.03 mₑ along b, 120 at 17° from the normal to the bc plane and 220 at 17° from c, with a harmonic mean of 14.2. Their density-of-states mass, with all bands and valleys, is 24.4 mₑ. At the edge's own wavevector, the next band lies 0.20 eV lower. Among the states within 0.1 eV of the edge, that vertical distance falls to zero.", "The remaining notes are on the crystal's structure and ground state.", "Learned potentials relaxed some other structures of this formula and put them higher, and DFT didn't calculate them, so one may still be lower."]}, "run_times": {"this_property": ["r²SCAN single point with band energies, 6 runs (26 atoms, 36 k-points): from 10 s (bands at 42 k-points) to 49 s (bands at 320 k-points) on 16 vCPUs (AMD EPYC), summing to 3.0 min.", "r²SCAN single point with band energies (26 atoms, 36 k-points, bands at 1 k-point): 15 s on 4 vCPUs (AMD EPYC).", "BoltzTraP2, band interpolation and Boltzmann transport (26 atoms, 6 bands, 599 irreducible k-points): 34 s on 4 vCPUs (AMD EPYC).", "Together these used 50 vCPU-minutes."]}}